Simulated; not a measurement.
{"property": "nucleation of a metal on a surface: a small cluster, flat against heaped", "metal": "W", "atoms": 4, "substrate": "TiN(111), with a full layer of O in the places of the next N, and H on one O in three", "series": ["W clusters on TiN(111), with a full layer of O in the places of the next N, and H on one O in three, by the number of atoms", "Clusters of 4 atoms on TiN(111), with a full layer of O in the places of the next N, and H on one O in three, by the metal", "Clusters of 4 W atoms, by the substrate"], "slab": "The slab was cut from the bulk crystal, with 7 atomic layers, of which 4 are Ti. The lowest 3 are held at the bulk's places. A held layer of O covers its back. Its cell has 112 atoms. The full, ordered layer is an idealised ending.", "method": "Plane-wave PAW DFT, with a dipole correction, a 3×3 k-mesh and 0.15 eV of Gaussian smearing, from which the energies are extrapolated to none. r²SCAN+rVV10 (cutoff 570 eV) chose the structures. RPBE (510 eV) and PBEsol (510 eV) relaxed those again wherever they give a value, with no wider search. All are on r²SCAN+rVV10's lattice. In the DFT code each final energy had a search for lower electronic states with collinear spins, which doesn't try every magnetic order. There is no spin–orbit, zero-point or thermal term, and no vibrations were calculated. The free atom is in each method's lowest state, which needn't be the real atom's.", "search": "The learned potentials PET-MAD-S v1.6.0 and PET-OMat-S v1.0.0 (with D3) and a third one relaxed 466 random, grown and altered starts, and any that split or came within 4.3 Å of its periodic image was dropped. r²SCAN+rVV10 at 450 eV on a 2×2 k-mesh shifted off Γ began to relax 20 of their low structures, and went on with 10, of which 5 had the full settings. A potential also chose some of the relaxations' steps, but every structure here ends on DFT's own forces (at most 0.06 eV/Å, or 0.08 in the other relaxed methods).", "definitions": "A cluster is heaped if an atom sits on top of others, or stands over 1.2 Å above one and clearly further from the slab, so an upright one counts. Any other is called flat, and can be tilted, puckered or even three-dimensional. Either may be a saddle. One under which a bond of the slab has parted counts apart, as reacted. Reactions, alloying and defects weren't searched for. But for their difference, the energies are of the lower of flat and heaped, and a positive binding is a gain.", "known_errors": "This method missed our own marks against measurements. In r²SCAN+rVV10, dimers' binding on metals had a median error of 47% (0.09 eV; always guessing the measured median gives 34%), too strong in 6 of 14, with the right sign in 10 of 11 changes over 0.1 eV. Lone atoms' binding, nearly all on metals, had a median error of 26% (0.53 eV; always guessing the measured median gives 15%), too strong in 21 of 26, with the right sign in 48 of 62 changes over 0.1 eV. Whether the flat cluster of six is the lower gave the observed wetting in 50 of 59 pairs, and wrongly said 'wets' in 9 and 'does not wet' in 0, while guessing that metals alone are wetted gets 50. No nitride, silica or passivated face was among these. A search of twice the effort from another seed, on 25 random pairs of this sort, ended over 0.1 eV lower for 8 of 129 structures and as much higher for 1 (by at most 1.2 eV, or 11% of that one's binding against free atoms). It found 6 forms that the first hadn't, and missed 3. With a denser mesh (and a metal one layer thicker) or a wider sheet, the binding per atom of 12 clusters of four against free atoms moved by at most 0.09 eV (2%). Heaped less flat moved by at most 0.11 eV (10% of its mean size), but for one case whose new search missed the lowest heap, by 2.0 eV.", "doubts": ["Some of these results are doubtful; see the notes after them."], "energies_eV": {"binding per atom, against lone adatoms": {"r²SCAN+rVV10": 1.87, "PBEsol": 1.57}, "binding of the last atom, against a lone adatom": {"r²SCAN+rVV10": 3.19, "PBEsol": 2.85}, "energy per atom over the bulk metal": {"r²SCAN+rVV10": 3.97, "RPBE": 3.51, "PBEsol": 3.91}, "binding per atom, against free atoms": {"r²SCAN+rVV10": 4.38, "RPBE": 4.15, "PBEsol": 5.23}, "binding against two clusters, of 2 and 2 atoms": {"r²SCAN+rVV10": 4.43, "RPBE": 4.99, "PBEsol": 5.04}}, "agreement_on_the_sign": {"binding per atom, against lone adatoms": "all 2 methods agree"}, "changes_of_form": ["Of the flat structures that r²SCAN+rVV10 followed, 4 became heaped and 2 reacted with the surface. So the one that is given may be barely stable, or a saddle."], "reacted_over_the_lowest_intact_in_r²SCAN+rVV10_eV": -3.17, "structures_in_r²SCAN+rVV10": {"surface_cell_ang": [[10.35, 0.0], [-5.17, 8.96]], "flat": {"shape": "planar", "raised_atoms": 0, "distances_between_neighbours_ang": [2.46, 2.46, 2.46], "each_atom's_nearest_in_the_slab_ang": ["O 1.98", "O 2.00", "O 2.00", "O 2.00"], "heights_over_the_clean_slab's_highest_atom_but_H_ang": [1.78, 1.98, 1.98, 1.98], "largest_move_of_a_slab_atom_but_H_ang": 0.17, "bader_charge_e": 1.34, "atoms'_Hirshfeld_moments_muB": [-0.8, 2.6, 2.6, 2.6], "moment_of_the_cell_muB": 7.3, "work_function_eV": 4.12, "binding_within_the_cluster_lifted_off_and_frozen_eV": 7.87, "binding_of_that_frozen_cluster_to_the_slab_eV": 6.03, "distance_to_its_periodic_image_ang": 6.1, "atoms_from_its_middle_ang": ["W 0.00 0.00 -0.15", "W 2.09 1.29 0.05", "W 0.05 -2.46 0.05", "W -2.14 1.18 0.05"], "nearest_slab_atoms_ang": ["O 0.00 0.00 -2.13", "O 0.00 -2.98 -1.88", "O 2.58 1.48 -1.88", "O -2.57 1.49 -1.88", "H 0.00 2.77 -0.99", "H -2.40 -1.39 -0.99", "H 2.41 -1.39 -0.99", "O -0.01 3.00 -1.95", "O -2.59 -1.51 -1.95", "O 2.61 -1.50 -1.95", "Ti 0.91 1.48 -3.12", "Ti -1.73 0.04 -3.12", "Ti 0.83 -1.53 -3.12"]}, "heaped": {"shape": "three-dimensional", "raised_atoms": 2, "distances_between_neighbours_ang": [2.35, 2.43, 2.43, 2.43, 2.43, 2.43], "each_atom's_nearest_in_the_slab_ang": ["H 3.07", "O 2.03", "O 2.03", "H 3.05"], "heights_over_the_clean_slab's_highest_atom_but_H_ang": [3.74, 2.0, 2.0, 3.75], "largest_move_of_a_slab_atom_but_H_ang": 0.11, "bader_charge_e": 0.86, "atoms'_Hirshfeld_moments_muB": [0.7, 0.5, 0.5, 0.7], "moment_of_the_cell_muB": 2.9, "work_function_eV": 3.71, "binding_within_the_cluster_lifted_off_and_frozen_eV": 13.2, "binding_of_that_frozen_cluster_to_the_slab_eV": 4.34, "distance_to_its_periodic_image_ang": 8.0, "atoms_from_its_middle_ang": ["W -1.17 0.00 0.87", "W 0.00 -1.22 -0.87", "W 0.00 1.22 -0.87", "W 1.18 0.00 0.87"], "nearest_slab_atoms_ang": ["O -0.04 1.52 -2.88", "O -0.04 -1.53 -2.88", "H 2.45 0.00 -1.90", "H -2.50 0.00 -1.90"]}, "reacted": {"shape": "three-dimensional", "distances_between_neighbours_ang": [2.31, 2.4, 2.41, 2.42, 2.47, 2.74], "each_atom's_nearest_in_the_slab_ang": ["H 1.81, O 2.00", "H 1.83, O 2.11, O 2.16, O 2.29", "H 2.02", "H 2.02"], "heights_over_the_clean_slab's_highest_atom_but_H_ang": [1.87, 1.33, 3.31, 3.11], "slab_bonds_parted": {"H–O": 2}, "largest_move_of_a_slab_atom_but_H_ang": 0.19, "bader_charge_e": 2.41, "atoms'_Hirshfeld_moments_muB": [0.0, 0.0, 0.0, 0.0], "moment_of_the_cell_muB": 0.0, "work_function_eV": 3.72, "distance_to_its_periodic_image_ang": 7.7, "atoms_from_its_middle_ang": ["W 1.46 -0.26 -0.53", "W -1.20 0.11 -1.07", "W -0.29 -1.06 0.91", "W 0.03 1.22 0.70"], "nearest_slab_atoms_ang": ["H 1.65 -1.57 0.71", "H -1.80 1.52 -0.09", "O 2.04 0.18 -2.40", "O -0.74 -1.39 -2.48", "O -0.66 1.65 -2.48", "O -3.05 0.13 -2.41", "Ti 0.27 0.14 -3.53", "Ti -2.36 -1.33 -3.65", "Ti -2.38 1.70 -3.56", "O 1.95 -2.80 -2.51"]}}, "lone_adatom": {"binding_against_the_free_atom_eV": {"r²SCAN+rVV10": 2.52, "PBEsol": 3.66}, "in_r²SCAN+rVV10": {"each_atom's_nearest_in_the_slab_ang": ["O 1.95, O 1.96, O 2.03"], "heights_over_the_clean_slab's_highest_atom_but_H_ang": [0.76], "largest_move_of_a_slab_atom_but_H_ang": 0.82, "bader_charge_e": 1.04, "atoms'_Hirshfeld_moments_muB": [0.5], "moment_of_the_cell_muB": 0.6, "work_function_eV": 3.23}}, "free_atom's_unpaired_electrons": {"r²SCAN+rVV10": 6.0, "RPBE": 6.0, "PBEsol": 6.0}, "bulk_metal_cohesive_energy_eV": {"r²SCAN+rVV10": 8.35, "RPBE": 7.66, "PBEsol": 9.14}, "clean_slab_in_r²SCAN+rVV10": {"work_function_eV": 3.55}, "other_runs": "Those of the lone adatom, the clean slab and the other references are in this pair's record of two atoms, and each smaller cluster's in its own.", "notes_on_the_results": {"doubts": ["With 4 W, a flat structure that was about 2.6 eV lower on the rough settings didn't keep that form as it was relaxed further. So the flat one that is left lies high, and the energies that would rest on it are left out.", "With 1, 2, 3 and 4 W a reacted structure lies lower in r²SCAN+rVV10, so the intact ones that the energies use are only metastable.", "The program questioned the state or energy of the heaped cluster of 3 in PBEsol (reoriented_spins)."]}, "run_times": ["relaxations with a learned potential, and not DFT, 5 runs (116 atoms): 1 to 23 s each on one shared H100.", "search for a cluster's structures on the learned potential PET-MAD-S v1.6.0 (116 atoms): 1,015 s on 8 vCPUs (AMD EPYC).", "search for a cluster's structures on the learned potential PET-OMat-S v1.0.0 (116 atoms): 714 s on 8 vCPUs (AMD EPYC).", "r²SCAN+rVV10 points of a first look at a cluster, in the DFT code, 7 runs (116 atoms): 149 to 299 s each on 16 vCPUs (AMD EPYC, Intel Xeon).", "r²SCAN+rVV10 points of a first look at a cluster (first steps chosen on PET-OMat-S v1.0.0, corrected to them), in the DFT code, 11 runs (116 atoms): 158 to 695 s each on 16 vCPUs (AMD EPYC, AMD EPYC 9755, Intel Xeon, Intel Xeon 6975P-C, Intel Xeon Platinum 8488C).", "r²SCAN+rVV10 points of a first look at a cluster (first steps chosen on PET-MAD-S v1.6.0, corrected to them), in the DFT code, 2 runs (116 atoms): 199 to 350 s each on 16 vCPUs (Intel Xeon, Intel Xeon 6975P-C).", "r²SCAN+rVV10 points that relax a cluster (first steps chosen on PET-OMat-S v1.0.0, corrected to them), in the DFT code, 4 runs (116 atoms): 385 to 2,459 s each on 16 vCPUs (AMD EPYC, AMD EPYC 9755, Intel Xeon).", "r²SCAN+rVV10 points that relax a cluster (first steps chosen on PET-MAD-S v1.6.0, corrected to them), in the DFT code (116 atoms): 831 s on 8 vCPUs (AMD EPYC 9755).", "r²SCAN+rVV10 points that relax a cluster, in the DFT code (116 atoms): 2,180 s on 16 vCPUs (Intel Xeon).", "r²SCAN+rVV10 points that relax a cluster, with the search for lower states (first steps chosen on PET-MAD-S v1.6.0, corrected to them), in the DFT code, 2 runs (116 atoms): 965 to 1,521 s each on 32 vCPUs (AMD EPYC, AMD EPYC 9755).", "r²SCAN+rVV10 points that relax a cluster, with the search for lower states, in the DFT code, 2 runs (116 atoms): 1,271 to 2,090 s each on 32 vCPUs (AMD EPYC).", "r²SCAN+rVV10 points that relax a cluster, with the search for lower states (first steps chosen on PET-OMat-S v1.0.0, corrected to them), in the DFT code, 2 runs (116 atoms): 765 to 5,374 s each on 32 vCPUs (AMD EPYC).", "RPBE points that relax a cluster, with the search for lower states (first steps chosen on PET-OMat-S v1.0.0, corrected to them), in the DFT code (116 atoms): 584 s on 32 vCPUs (Intel Xeon).", "PBEsol points that relax a cluster, with the search for lower states (first steps chosen on PET-OMat-S v1.0.0, corrected to them), in the DFT code (116 atoms): 709 s on 32 vCPUs (AMD EPYC).", "r²SCAN+rVV10 single points of a cluster lifted off its slab, with the search for lower states, in the DFT code, 2 runs (4 atoms): 417 to 448 s each on 8 vCPUs (Intel Xeon).", "RPBE points that relax a cluster, with the search for lower states (first steps chosen on PET-MAD-S v1.6.0, corrected to them), in the DFT code (116 atoms): 959 s on 32 vCPUs (Intel Xeon).", "PBEsol points that relax a cluster, with the search for lower states (first steps chosen on PET-MAD-S v1.6.0, corrected to them), in the DFT code (116 atoms): 2,207 s on 32 vCPUs (Intel Xeon)."]}